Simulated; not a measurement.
{"material": "Pnma PtSi(011) on Cmc2₁ BaMgF₄(010)", "family": "metals on semiconductors and insulators", "design": {"substrate": "BaMgF4", "film": "PtSi", "fit": 1}, "method": "One abrupt interface between two stoichiometric slabs in vacuum, at 0 K, with the film strained to the substrate. Indices are on the axes of each space group's standard setting. Each crystal was relaxed beforehand in r²SCAN+rVV10 in VASP. The learned potential PET-MAD ranked its faces and endings, and with D3 chose the arrangement, and but for magnetic metals and some other magnets set the film's thinning and inner displacements and each slab's far face, which DFT holds as they are. r²SCAN+rVV10 in our DFT code (PAW, 480 eV, dipole correction) relaxed up to 6 Å on each side of the interface, and the same atoms of each slab alone, for up to three pairs of endings. The values are those of the pair with the highest work of separation less the cost of its two cuts, which is the potential's less what the bare slabs gain in DFT. Band edges are those of the unstrained bulk crystals in HSE06, plus any spin–orbit shift from r²SCAN in VASP, lined up by the atoms' potentials in each slab's middle, and followed to the interface along any field there.", "check_against_measurements": {"summary": "The barriers were compared with published measurements on 249 pairs, whatever face was measured and with a pair's two barriers related by its measured gap, and were 0.45 eV off for electrons and 0.53 for holes (root mean square), with the largest misses on wide gaps. Their differences between two substrates under one metal beat predicting none, though for electrons only narrowly without the gaps of over 5 eV, but those between two metals on one substrate didn't: they were 0.44 eV off against 0.38, though 70% of those measured at 0.2 eV or more had the right sign. The works were compared with those of 62 pairs, mostly from liquid drops on ceramics or glass and then raised by 28% (the median by which the solid metals' calculated surface energies exceed their liquids' measured surface tensions), and were 0.76 J/m² too high on average, most of all on nitrides, SiC and diamond, and their differences were worse than predicting none (1.04 against 0.54 J/m²). The dipole is unchecked. Where two metals' barriers were calculated to differ by 0.65 eV or more, the measured difference was typically a third of that, so a ranking of metals is the calculation's, and may not hold in real contacts. The 25 electron barriers that were calculated at 0.6 eV or less, with 1.5 eV or more for holes, were 0.5 eV too low on average. About a fifth of the library was added after this comparison: most of its magnets, ordered alloys and semimetals, every crystal of over 24 atoms, and those with Pr, Nd or a noble gas. Eleven electron barriers with those metals, seven of them Cr's, were then 0.77 eV off, or 0.43 without Cr on BN, which was 2.2 eV too low. Three more were stopped unfinished.", "properties": {"electron barrier": {"bar": "missed, with an error in a change of substrate of 0.63 eV, against a bar of 0.40 and 1.31 for predicting no change", "least_change_taken_as_resolved": "0.65 eV"}, "hole barrier": {"bar": "missed, with an error in a change of substrate of 0.80 eV, against a bar of 0.40 and 1.71 for predicting no change", "least_change_taken_as_resolved": "0.8 eV"}}, "failed": {"a barrier's change between two metals on one substrate": "an error of 0.44 eV, against a bar of 0.40 and 0.38 for predicting no change", "work of separation": "an error in a change of 1.04 J/m², against a bar of 0.45 and 0.54 for predicting no change"}}, "known_limit": "Against measurements of liquid metals on crystals with a gap, this method's works of separation did worse than predicting no change. They are those of ideal, clean faces, and can be many times the measured ones, above all on diamond, SiC and nitrides. Our DFT code often warns that a k-mesh, which is shifted off Γ, lacks the crystal's symmetry. For 107 bulk crystals with that warning, the HSE06 gaps were within 0.1 eV of VASP's. Its effect on the slabs is untested.", "warnings": ["Nothing tests how far the two crystals would react in time, or whether this interface could be grown. Other faces, endings or oxygen contents can give very different values."], "substrate": {"formula": "BaMgF4", "space_group": "Cmc2_1", "lattice_lengths_A": [4.108, 14.245, 5.765], "face": "(010)", "cells_in_the_ending": 1, "outer_planes_before_relaxing": "F, F at 0.4 Å, Ba at 0.7 Å, MgF at 1.6 Å", "on_the_relaxed_bare_face": "each element's outermost atom lies at a depth of 0.0 Å for F, 0.9 Å for Ba and 1.4 Å for Mg", "hse06_gap_eV": 9.46, "r2scan_rvv10_gap_without_spin_orbit_coupling_eV": 8.11, "spin_orbit_coupling_included": true, "bare_ionisation_energy_eV": 10.08, "bare_electron_affinity_eV": 0.62}, "film": {"formula": "PtSi", "space_group": "Pnma", "lattice_lengths_A": [5.611, 3.606, 5.932], "face": "(011)", "cells_in_the_ending": 1, "outer_planes_before_relaxing": "Si₂, Pt₂ at 0.9 Å, Pt₂ at 1.2 Å, Si₂ at 2.1 Å", "on_the_relaxed_bare_face": "each element's outermost atom lies at a depth of 0.0 Å for Si and 0.9 Å for Pt", "note": "The lattice lengths are the unstrained crystal's, and the bare levels the strained film's.", "bare_work_function_eV": 5.0}, "fit": "3 cells of PtSi(011) on 5 of BaMgF₄(010), with [100] along [001], in 118.4 Å² and 276 atoms; the film is strained by +2.8% and −1.4% in the plane and −0.7% along its normal", "values": {"electron_barrier_eV": 2.54, "hole_barrier_eV": 6.93, "work_of_separation_J_per_m2": 0.51, "shortest_distance_across_A": 1.75, "interface_dipole_eV": 1.85}, "standard_errors": {}, "definitions": {"electron_barrier_eV": "The substrate's conduction edge less the Fermi level.", "hole_barrier_eV": "The Fermi level less the substrate's valence edge.", "work_of_separation_J_per_m2": "The energy to part the interface into two relaxed slabs, with the film still strained.", "shortest_distance_across_A": "The shortest distance between an atom of the substrate and one of the film.", "interface_dipole_eV": "How far joining raises the film's levels against the substrate's, from where a common vacuum level puts them."}, "search": ["the learned potential PET-MAD, with D3's dispersion, relaxed 32 placings, and has a work of separation of 0.69 J/m² for this one", "BaMgF₄ ends, before relaxing and in one cell of its face, in F, F at 0.4 Å, Ba at 0.7 Å, MgF at 1.6 Å", "PtSi ends, before relaxing and in one cell of its face, in Si₂, Pt₂ at 0.9 Å, Pt₂ at 1.2 Å, Si₂ at 2.1 Å"], "other_endings": [], "bonding": "shortest distance across 1.75 Å (Si–F, the film's atom first); contacts within 1.17 times their covalent radii and 0.7 Å of both atoms' shortest: Si–F 3.4 per nm² at 1.75–1.81 Å, Pt–Ba 5.1 per nm² at 3.34–4.01 Å, Si–Ba 2.5 per nm² at 3.42–3.57 Å", "structure": {"cell_A": [[0.0, 5.765, 0.0], [-20.542, 0.0, 0.0], [0.0, 0.0, 46.08]], "symbols": "F F Ba Mg F F F F Mg Ba F F F F Ba Mg F F F F Mg Ba F F F F Ba Mg F F F F Mg Ba F F F F Ba Mg F F F F Mg Ba F F F F Ba Mg F F F F Mg Ba F F F F Ba Mg F F F F Mg Ba F F F F Ba Mg F F F F Mg Ba F F F F Ba Mg F F F F Mg Ba F F F F Ba Mg F F F F Mg Ba F F F F Ba Mg F F F F Mg Ba F F F F Ba Mg F F F F Mg Ba F F F F Ba Mg F F F F Mg Ba F F F F Ba Mg F F F F Mg Ba F F F F Ba Mg F F F F Mg Ba F F F F Ba Mg F F F F Mg Ba F F Si Si Pt Pt Pt Pt Si Si Si Si Pt Pt Pt Pt Si Si Si Si Pt Pt Pt Pt Si Si Si Si Pt Pt Pt Pt Si Si Si Si Pt Pt Pt Pt Si Si Si Si Pt Pt Pt Pt Si Si Si Si Pt Pt Pt Pt Si Si Si Si Pt Pt Pt Pt Si Si Si Si Pt Pt Pt Pt Si Si Si Si Pt Pt Pt Pt Si Si Si Si Pt Pt Pt Pt Si Si Si Si Pt Pt Pt Pt Si Si", "substrate_atoms": 180, "positions_from_the_learned_potential_A": [[-14.38, 4.31, 6.75], [-14.38, 1.43, 7.13], [-16.44, 2.89, 7.62], [-14.38, 5.61, 8.19], [-16.43, 5.57, 8.37], [-14.38, 3.89, 9.28], [-14.38, 0.96, 9.83], [-16.43, 2.66, 10.66], [-14.38, 2.69, 10.8], [-16.43, 5.75, 11.63], [-14.38, 4.2, 11.98], [-14.38, 1.51, 12.35], [-16.43, 4.4, 13.87], [-12.33, 1.32, 14.24], [-14.38, 2.87, 14.6], [-16.43, 5.57, 15.43], [-14.38, 5.54, 15.55], [-16.43, 3.82, 16.36], [-16.43, 0.94, 16.99], [-14.38, 2.66, 17.8], [-16.43, 2.69, 17.92], [-14.38, 5.75, 18.75], [-16.43, 4.2, 19.11], [-12.33, 1.51, 19.48], [-14.38, 4.4, 21.0], [-14.38, 1.32, 21.37], [-16.43, 2.9, 21.61], [-14.37, 5.58, 22.56], [-16.43, 5.59, 22.71], [-14.46, 3.82, 23.49], [-14.35, 0.85, 24.26], [-12.4, 2.73, 24.92], [-14.39, 2.66, 25.02], [-12.34, 5.55, 26.02], [-14.41, 4.14, 26.22], [-14.54, 1.43, 26.79], [-10.27, 4.31, 6.75], [-10.27, 1.43, 7.13], [-12.33, 2.89, 7.62], [-10.27, 5.61, 8.19], [-12.33, 5.57, 8.37], [-10.27, 3.89, 9.28], [-10.27, 0.96, 9.83], [-12.32, 2.66, 10.66], [-10.27, 2.69, 10.8], [-12.33, 5.75, 11.63], [-10.27, 4.2, 11.98], [-10.27, 1.51, 12.35], [-12.33, 4.4, 13.87], [-8.22, 1.32, 14.24], [-10.27, 2.87, 14.6], [-12.33, 5.57, 15.43], [-10.27, 5.54, 15.55], [-12.33, 3.82, 16.36], [-12.33, 0.94, 16.99], [-10.27, 2.66, 17.8], [-12.33, 2.69, 17.92], [-10.27, 5.75, 18.75], [-12.33, 4.2, 19.11], [-8.22, 1.51, 19.48], [-10.27, 4.4, 21.0], [-10.27, 1.32, 21.37], [-12.32, 2.9, 21.64], [-10.32, 5.58, 22.56], [-12.35, 5.54, 22.69], [-10.29, 3.82, 23.49], [-10.39, 0.9, 24.3], [-8.32, 2.55, 25.01], [-10.32, 2.72, 25.08], [-8.1, 5.57, 25.46], [-10.21, 4.32, 26.15], [-11.03, 2.04, 26.91], [-6.16, 4.31, 6.75], [-6.16, 1.43, 7.13], [-8.22, 2.89, 7.62], [-6.16, 5.61, 8.19], [-8.22, 5.57, 8.37], [-6.16, 3.89, 9.28], [-6.16, 0.96, 9.83], [-8.22, 2.66, 10.66], [-6.16, 2.69, 10.8], [-8.22, 5.75, 11.63], [-6.16, 4.2, 11.98], [-6.16, 1.51, 12.35], [-8.22, 4.4, 13.87], [-4.11, 1.32, 14.24], [-6.16, 2.87, 14.6], [-8.22, 5.57, 15.43], [-6.16, 5.54, 15.55], [-8.22, 3.82, 16.36], [-8.22, 0.94, 16.99], [-6.16, 2.66, 17.8], [-8.22, 2.69, 17.92], [-6.16, 5.75, 18.75], [-8.22, 4.2, 19.11], [-4.11, 1.51, 19.48], [-6.16, 4.4, 21.0], [-6.16, 1.32, 21.37], [-8.2, 2.87, 21.67], [-6.1, 5.57, 22.52], [-8.27, 5.57, 22.7], [-6.22, 3.91, 23.62], [-6.17, 1.08, 23.92], [-4.03, 2.67, 25.05], [-6.08, 2.6, 25.1], [-4.14, 5.36, 26.41], [-6.27, 4.05, 26.31], [-6.12, 1.19, 26.38], [-2.05, 4.31, 6.75], [-2.05, 1.43, 7.13], [-4.11, 2.89, 7.62], [-2.05, 5.61, 8.19], [-4.11, 5.57, 8.37], [-2.05, 3.89, 9.28], [-2.05, 0.96, 9.83], [-4.11, 2.66, 10.66], [-2.05, 2.69, 10.8], [-4.11, 5.75, 11.63], [-2.05, 4.2, 11.98], [-2.05, 1.51, 12.35], [-4.11, 4.4, 13.87], [-0.0, 1.32, 14.24], [-2.05, 2.87, 14.6], [-4.11, 5.57, 15.43], [-2.05, 5.54, 15.55], [-4.11, 3.82, 16.36], [-4.11, 0.94, 16.99], [-2.05, 2.66, 17.8], [-4.11, 2.69, 17.92], [-2.05, 5.75, 18.75], [-4.11, 4.2, 19.11], [-0.0, 1.51, 19.48], [-2.05, 4.4, 21.0], [-2.05, 1.32, 21.37], [-4.12, 2.86, 21.67], [-2.08, 5.56, 22.58], [-4.08, 5.5, 22.63], [-1.96, 3.77, 23.5], [-2.07, 0.82, 24.3], [-20.46, 2.56, 24.98], [-2.03, 2.62, 25.07], [-20.49, 5.51, 25.7], [-1.92, 4.11, 26.24], [-1.52, 1.46, 26.89], [-18.49, 4.31, 6.75], [-18.49, 1.43, 7.13], [-0.0, 2.89, 7.62], [-18.49, 5.61, 8.19], [-0.0, 5.57, 8.37], [-18.49, 3.89, 9.28], [-18.49, 0.96, 9.83], [-20.54, 2.66, 10.66], [-18.49, 2.69, 10.8], [-20.54, 5.75, 11.63], [-18.49, 4.2, 11.98], [-18.49, 1.51, 12.35], [-20.54, 4.4, 13.87], [-16.43, 1.32, 14.24], [-18.49, 2.87, 14.6], [-20.54, 5.57, 15.43], [-18.49, 5.54, 15.55], [-20.54, 3.82, 16.36], [-20.54, 0.94, 16.99], [-18.49, 2.66, 17.8], [-20.54, 2.69, 17.92], [-18.49, 5.75, 18.75], [-20.54, 4.2, 19.11], [-16.43, 1.51, 19.48], [-18.49, 4.4, 21.0], [-18.49, 1.32, 21.37], [-0.02, 2.9, 21.62], [-18.47, 5.58, 22.54], [-20.52, 5.57, 22.75], [-18.46, 3.82, 23.48], [-18.44, 0.86, 24.24], [-16.42, 2.58, 24.98], [-18.45, 2.67, 25.01], [-16.42, 5.56, 25.78], [-18.45, 4.21, 26.14], [-18.3, 1.79, 26.78], [-16.47, 4.29, 39.32], [-13.04, 5.17, 39.33], [-17.84, 0.41, 38.56], [-14.41, 3.3, 38.55], [-15.04, 0.36, 38.3], [-18.46, 3.34, 38.3], [-16.43, 2.24, 37.6], [-13.01, 1.47, 37.6], [-14.79, 4.35, 36.44], [-18.21, 5.13, 36.45], [-16.18, 0.41, 35.6], [-12.75, 3.31, 35.6], [-13.33, 0.46, 35.34], [-16.75, 3.25, 35.34], [-14.71, 2.3, 34.47], [-18.15, 1.42, 34.47], [-13.04, 4.34, 33.42], [-16.46, 5.16, 33.4], [-14.42, 0.39, 32.56], [-17.82, 3.34, 32.54], [-18.41, 0.44, 32.26], [-14.99, 3.3, 32.26], [-12.96, 2.23, 31.49], [-16.39, 1.5, 31.45], [-18.18, 4.34, 30.25], [-14.77, 5.11, 30.28], [-19.64, 0.42, 29.42], [-16.17, 3.24, 29.38], [-16.77, 0.39, 29.34], [-13.33, 3.3, 29.39], [-18.2, 2.18, 28.5], [-14.7, 1.48, 28.57], [-9.62, 4.29, 39.32], [-6.2, 5.17, 39.33], [-10.99, 0.41, 38.56], [-7.57, 3.3, 38.55], [-8.19, 0.36, 38.3], [-11.61, 3.34, 38.3], [-9.58, 2.24, 37.6], [-6.16, 1.47, 37.6], [-7.94, 4.35, 36.44], [-11.36, 5.13, 36.45], [-9.33, 0.41, 35.6], [-5.9, 3.31, 35.6], [-6.49, 0.46, 35.34], [-9.91, 3.25, 35.34], [-7.86, 2.3, 34.47], [-11.3, 1.42, 34.47], [-6.19, 4.34, 33.44], [-9.62, 5.16, 33.43], [-7.57, 0.4, 32.61], [-11.0, 3.32, 32.6], [-11.58, 0.41, 32.29], [-8.15, 3.31, 32.33], [-6.12, 2.24, 31.5], [-9.53, 1.48, 31.51], [-11.34, 4.33, 30.35], [-7.91, 5.12, 30.35], [-12.74, 0.44, 29.48], [-9.31, 3.2, 29.64], [-9.94, 0.34, 29.45], [-6.53, 3.29, 29.44], [-11.25, 2.22, 28.62], [-7.9, 1.39, 28.58], [-2.77, 4.29, 39.32], [-19.89, 5.17, 39.33], [-4.15, 0.41, 38.56], [-0.72, 3.3, 38.55], [-1.34, 0.36, 38.3], [-4.76, 3.34, 38.3], [-2.74, 2.24, 37.6], [-19.85, 1.47, 37.6], [-1.09, 4.35, 36.44], [-4.51, 5.13, 36.45], [-2.48, 0.41, 35.6], [-19.6, 3.31, 35.6], [-20.18, 0.46, 35.34], [-3.06, 3.25, 35.34], [-1.02, 2.3, 34.47], [-4.45, 1.42, 34.47], [-19.85, 4.35, 33.42], [-2.74, 5.17, 33.43], [-0.69, 0.41, 32.57], [-4.15, 3.35, 32.61], [-4.7, 0.43, 32.33], [-1.29, 3.34, 32.34], [-19.81, 2.26, 31.47], [-2.67, 1.53, 31.57], [-4.52, 4.34, 30.36], [-1.08, 5.17, 30.32], [-5.9, 0.49, 29.67], [-2.46, 3.29, 29.67], [-3.14, 0.46, 29.5], [-20.2, 3.29, 29.35], [-4.45, 2.34, 28.59], [-1.17, 1.53, 28.61]], "relaxed_positions_A": [[-14.38, 4.31, 6.75], [-14.38, 1.43, 7.13], [-16.44, 2.89, 7.62], [-14.38, 5.61, 8.19], [-16.43, 5.57, 8.37], [-14.38, 3.89, 9.28], [-14.38, 0.96, 9.83], [-16.43, 2.66, 10.66], [-14.38, 2.69, 10.8], [-16.43, 5.75, 11.63], [-14.38, 4.2, 11.98], [-14.38, 1.51, 12.35], [-16.43, 4.4, 13.87], [-12.33, 1.32, 14.24], [-14.38, 2.87, 14.6], [-16.43, 5.57, 15.43], [-14.38, 5.54, 15.55], [-16.43, 3.82, 16.36], [-16.43, 0.94, 16.99], [-14.38, 2.66, 17.8], [-16.43, 2.69, 17.92], [-14.38, 5.75, 18.75], [-16.43, 4.2, 19.11], [-12.33, 1.51, 19.48], [-14.38, 4.4, 21.0], [-14.38, 1.32, 21.37], [-16.42, 2.89, 21.67], [-14.37, 5.57, 22.58], [-16.43, 5.57, 22.69], [-14.45, 3.75, 23.42], [-14.34, 0.83, 24.28], [-12.4, 2.74, 24.86], [-14.38, 2.65, 25.01], [-12.34, 5.55, 26.19], [-14.42, 4.19, 26.12], [-14.52, 1.51, 26.81], [-10.27, 4.31, 6.75], [-10.27, 1.43, 7.13], [-12.33, 2.89, 7.62], [-10.27, 5.61, 8.19], [-12.33, 5.57, 8.37], [-10.27, 3.89, 9.28], [-10.27, 0.96, 9.83], [-12.32, 2.66, 10.66], [-10.27, 2.69, 10.8], [-12.33, 5.75, 11.63], [-10.27, 4.2, 11.98], [-10.27, 1.51, 12.35], [-12.33, 4.4, 13.87], [-8.22, 1.32, 14.24], [-10.27, 2.87, 14.6], [-12.33, 5.57, 15.43], [-10.27, 5.54, 15.55], [-12.33, 3.82, 16.36], [-12.33, 0.94, 16.99], [-10.27, 2.66, 17.8], [-12.33, 2.69, 17.92], [-10.27, 5.75, 18.75], [-12.33, 4.2, 19.11], [-8.22, 1.51, 19.48], [-10.27, 4.4, 21.0], [-10.27, 1.32, 21.37], [-12.32, 2.88, 21.7], [-10.32, 5.57, 22.59], [-12.34, 5.54, 22.64], [-10.3, 3.76, 23.43], [-10.41, 0.88, 24.31], [-8.33, 2.56, 24.94], [-10.34, 2.72, 25.06], [-8.09, 5.63, 25.59], [-10.22, 4.34, 26.07], [-11.04, 2.09, 26.94], [-6.16, 4.31, 6.75], [-6.16, 1.43, 7.13], [-8.22, 2.89, 7.62], [-6.16, 5.61, 8.19], [-8.22, 5.57, 8.37], [-6.16, 3.89, 9.28], [-6.16, 0.96, 9.83], [-8.22, 2.66, 10.66], [-6.16, 2.69, 10.8], [-8.22, 5.75, 11.63], [-6.16, 4.2, 11.98], [-6.16, 1.51, 12.35], [-8.22, 4.4, 13.87], [-4.11, 1.32, 14.24], [-6.16, 2.87, 14.6], [-8.22, 5.57, 15.43], [-6.16, 5.54, 15.55], [-8.22, 3.82, 16.36], [-8.22, 0.94, 16.99], [-6.16, 2.66, 17.8], [-8.22, 2.69, 17.92], [-6.16, 5.75, 18.75], [-8.22, 4.2, 19.11], [-4.11, 1.51, 19.48], [-6.16, 4.4, 21.0], [-6.16, 1.32, 21.37], [-8.2, 2.86, 21.75], [-6.12, 5.56, 22.53], [-8.28, 5.55, 22.71], [-6.21, 3.85, 23.52], [-6.22, 1.08, 23.9], [-4.02, 2.7, 24.92], [-6.05, 2.6, 25.06], [-4.12, 5.34, 26.53], [-6.23, 4.09, 26.19], [-6.04, 1.2, 26.34], [-2.05, 4.31, 6.75], [-2.05, 1.43, 7.13], [-4.11, 2.89, 7.62], [-2.05, 5.61, 8.19], [-4.11, 5.57, 8.37], [-2.05, 3.89, 9.28], [-2.05, 0.96, 9.83], [-4.11, 2.66, 10.66], [-2.05, 2.69, 10.8], [-4.11, 5.75, 11.63], [-2.05, 4.2, 11.98], [-2.05, 1.51, 12.35], [-4.11, 4.4, 13.87], [0.0, 1.32, 14.24], [-2.05, 2.87, 14.6], [-4.11, 5.57, 15.43], [-2.05, 5.54, 15.55], [-4.11, 3.82, 16.36], [-4.11, 0.94, 16.99], [-2.05, 2.66, 17.8], [-4.11, 2.69, 17.92], [-2.05, 5.75, 18.75], [-4.11, 4.2, 19.11], [0.0, 1.51, 19.48], [-2.05, 4.4, 21.0], [-2.05, 1.32, 21.37], [-4.12, 2.85, 21.75], [-2.08, 5.56, 22.6], [-4.08, 5.51, 22.6], [-1.96, 3.73, 23.45], [-2.05, 0.81, 24.29], [-20.47, 2.56, 24.91], [-2.03, 2.62, 25.05], [-20.48, 5.56, 25.77], [-1.91, 4.15, 26.15], [-1.55, 1.52, 26.91], [-18.49, 4.31, 6.75], [-18.49, 1.43, 7.13], [-0.0, 2.89, 7.62], [-18.49, 5.61, 8.19], [-0.0, 5.57, 8.37], [-18.49, 3.89, 9.28], [-18.49, 0.96, 9.83], [-20.54, 2.66, 10.66], [-18.49, 2.69, 10.8], [-20.54, 5.75, 11.63], [-18.49, 4.2, 11.98], [-18.49, 1.51, 12.35], [-20.54, 4.4, 13.87], [-16.43, 1.32, 14.24], [-18.49, 2.87, 14.6], [-20.54, 5.57, 15.43], [-18.49, 5.54, 15.55], [-20.54, 3.82, 16.36], [-20.54, 0.94, 16.99], [-18.49, 2.66, 17.8], [-20.54, 2.69, 17.92], [-18.49, 5.75, 18.75], [-20.54, 4.2, 19.11], [-16.43, 1.51, 19.48], [-18.49, 4.4, 21.0], [-18.49, 1.32, 21.37], [-0.01, 2.89, 21.68], [-18.47, 5.57, 22.55], [-20.52, 5.56, 22.74], [-18.46, 3.77, 23.42], [-18.44, 0.85, 24.24], [-16.42, 2.57, 24.91], [-18.45, 2.67, 24.99], [-16.43, 5.62, 25.9], [-18.44, 4.24, 26.07], [-18.31, 1.83, 26.78], [-16.49, 4.4, 39.39], [-13.07, 5.28, 39.4], [-17.87, 0.52, 38.63], [-14.44, 3.4, 38.62], [-15.06, 0.47, 38.36], [-18.48, 3.45, 38.37], [-16.46, 2.35, 37.67], [-13.03, 1.57, 37.67], [-14.81, 4.46, 36.51], [-18.23, 5.24, 36.52], [-16.2, 0.51, 35.67], [-12.77, 3.42, 35.67], [-13.36, 0.57, 35.41], [-16.78, 3.36, 35.4], [-14.74, 2.41, 34.54], [-18.17, 1.53, 34.54], [-13.03, 4.46, 33.47], [-16.45, 5.25, 33.46], [-14.42, 0.48, 32.59], [-17.83, 3.47, 32.57], [-18.4, 0.56, 32.31], [-14.98, 3.39, 32.32], [-12.97, 2.33, 31.55], [-16.39, 1.62, 31.5], [-18.19, 4.44, 30.26], [-14.77, 5.23, 30.29], [-19.63, 0.52, 29.44], [-16.17, 3.36, 29.43], [-16.79, 0.52, 29.38], [-13.33, 3.4, 29.42], [-18.2, 2.29, 28.52], [-14.72, 1.59, 28.61], [-9.64, 4.4, 39.39], [-6.22, 5.28, 39.4], [-11.02, 0.52, 38.63], [-7.59, 3.4, 38.62], [-8.21, 0.47, 38.36], [-11.64, 3.45, 38.37], [-9.61, 2.35, 37.67], [-6.18, 1.57, 37.67], [-7.96, 4.46, 36.51], [-11.39, 5.24, 36.52], [-9.36, 0.51, 35.67], [-5.93, 3.42, 35.67], [-6.51, 0.57, 35.41], [-9.93, 3.36, 35.4], [-7.89, 2.41, 34.54], [-11.32, 1.53, 34.54], [-6.18, 4.47, 33.51], [-9.61, 5.25, 33.49], [-7.57, 0.51, 32.65], [-10.99, 3.44, 32.61], [-11.57, 0.53, 32.35], [-8.13, 3.42, 32.38], [-6.11, 2.32, 31.56], [-9.53, 1.61, 31.57], [-11.36, 4.44, 30.36], [-7.91, 5.25, 30.37], [-12.74, 0.56, 29.54], [-9.32, 3.34, 29.67], [-9.95, 0.48, 29.53], [-6.53, 3.39, 29.51], [-11.25, 2.33, 28.66], [-7.92, 1.55, 28.57], [-2.8, 4.4, 39.39], [-19.92, 5.28, 39.4], [-4.17, 0.52, 38.63], [-0.74, 3.4, 38.62], [-1.37, 0.47, 38.36], [-4.79, 3.45, 38.37], [-2.76, 2.35, 37.67], [-19.88, 1.57, 37.67], [-1.12, 4.46, 36.51], [-4.54, 5.24, 36.52], [-2.51, 0.51, 35.67], [-19.62, 3.42, 35.67], [-20.21, 0.57, 35.41], [-3.08, 3.36, 35.4], [-1.04, 2.41, 34.54], [-4.48, 1.53, 34.54], [-19.84, 4.49, 33.48], [-2.72, 5.26, 33.49], [-0.7, 0.52, 32.58], [-4.15, 3.46, 32.68], [-4.69, 0.53, 32.38], [-1.27, 3.44, 32.4], [-19.81, 2.37, 31.52], [-2.69, 1.66, 31.62], [-4.52, 4.44, 30.4], [-1.06, 5.26, 30.32], [-5.9, 0.57, 29.71], [-2.46, 3.41, 29.72], [-3.14, 0.59, 29.57], [-20.2, 3.36, 29.38], [-4.47, 2.44, 28.57], [-1.18, 1.63, 28.64]], "largest_force_eV_per_A": 0.07}, "run_times": ["structure search with the learned potential PET-MAD and D3 (276 atoms): 687 s on 16 vCPUs (AMD EPYC).", "r²SCAN+rVV10 potentials and edges of a bulk crystal in our DFT code (12 atoms): 6 s on 16 vCPUs (AMD EPYC).", "HSE06 band edges of a bulk crystal in our DFT code (12 atoms): 13 s on 16 vCPUs (AMD EPYC).", "r²SCAN+rVV10 relaxation of a slab in our DFT code, 3 runs (96 to 276 atoms): 151 to 3,015 s each on 16 vCPUs (Intel Xeon).", "r²SCAN+rVV10 single point of a slab in our DFT code (276 atoms): 706 s on 60 vCPUs (Intel Xeon).", "r²SCAN+rVV10 single point of a slab in our DFT code, 2 runs (96 to 180 atoms): 59 to 321 s each on 16 vCPUs (AMD EPYC, Intel Xeon)."]}